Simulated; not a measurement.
{"formula": "Pt(NO3)2", "space_group": "P2_1/c", "property": "phonon spectrum", "method": {"name": "harmonic phonons by finite displacements in r²SCAN+rVV10", "program": "The DFT code for the forces and phonopy 4.13 for the interpolation, with our own scripts for the force constants and sums", "known_error": "In our tests of r²SCAN on insulators without moments, the highest optical frequency at Γ, without any longitudinal shift, was typically 1.3% from the measured one (91 crystals) and the entropy at 298 K 1.2% (62), with nine in ten within about 6 and 4%, but one soft polar mode was 30% too low."}, "notes": ["The force constants are from frozen waves at 8 distinct wavevectors, on a superlattice that is at least 9 Å across.", "The LO–TO splitting is from Born charges and ε∞ found by perturbation theory with r²SCAN.", "The optical frequencies at Γ are without the shift of the longitudinal modes.", "The sums over the modes are given whether or not the crystal survives to each temperature, and leave out anharmonicity and thermal expansion.", "An instability between the calculated wavevectors could be missed, as could a weak one to a uniform strain.", "The Debye temperature is that of a Debye spectrum with the same mean frequency, and can lie far from the usual one, which rests on the sound waves.", "The dispersion's lines are in the reciprocal axes of the conventional cell, and run from Γ up to the wave that doubles the primitive cell. A point with * is interpolated, which is least sure for the lowest branches, and can make a real mode imaginary. At ζ = 0 the longitudinal modes have their shift for that direction. On a superlattice under 10 Å across, a low mode with * can be off by half or more, as one was in our test of HfVGe.", "Wavevectors q are in the reciprocal axes of the conventional cell.", "The values leave out spin–orbit coupling.", "The remaining notes are on the crystal's structure and ground state.", "In our tests on compounds of Rh, Ir, Pd, Pt or Au with oxygen or a halogen, the gap in r²SCAN+rVV10 was typically 30 to 50% narrower than HSE06's, which may itself be too wide.", "With spin–orbit coupling a gap in r²SCAN+rVV10 is usually too narrow, so it needn't be nearer the real one than the gap without."], "caution": "Some of these results are doubtful; see the notes after them.", "values": {"has_imaginary_modes": false, "highest_frequency_cm-1": 1593, "optical_frequencies_at_gamma_cm-1": [71, 106, 113, 121, 136, 138, 138, 153, 165, 176, 188, 222, 224, 232, 246, 253, 260, 277, 300, 302, 318, 328, 331, 400, 405, 428, 451, 721, 721, 725, 727, 752, 761, 777, 780, 785, 797, 813, 814, 1001, 1005, 1012, 1013, 1163, 1192, 1224, 1293, 1537, 1559, 1562, 1571], "highest_longitudinal_frequency_at_gamma_cm-1": 1589, "frequencies_at_zone_boundary_cm-1": {"q = (0, 0, 1/2)": [36, 36, 66, 66, 94, 94, 119, 119, 149, 149, 157, 157, 168, 168, 229, 229, 236, 236, 265, 265, 286, 286, 315, 315, 332, 332, 406, 406, 438, 438, 723, 723, 724, 724, 754, 754, 780, 780, 792, 792, 815, 815, 1008, 1008, 1010, 1010, 1209, 1209, 1286, 1286, 1548, 1548, 1567, 1567], "q = (0, 1/2, 1/2)": [39, 39, 55, 55, 104, 104, 125, 125, 148, 148, 150, 150, 179, 179, 232, 232, 241, 241, 253, 253, 284, 284, 309, 309, 333, 333, 403, 403, 439, 439, 723, 723, 725, 725, 756, 756, 779, 779, 792, 792, 812, 812, 1005, 1005, 1012, 1012, 1174, 1174, 1274, 1274, 1556, 1556, 1572, 1572], "q = (1/2, 0, 0)": [41, 54, 61, 77, 87, 94, 107, 135, 140, 147, 154, 158, 163, 184, 210, 233, 235, 243, 252, 258, 289, 300, 305, 322, 328, 339, 399, 403, 429, 453, 722, 723, 724, 726, 750, 760, 778, 781, 786, 798, 812, 814, 1007, 1009, 1010, 1017, 1174, 1187, 1222, 1264, 1559, 1571, 1579, 1593], "q = (0, 1/2, 0)": [47, 47, 76, 76, 90, 90, 112, 112, 137, 137, 166, 166, 180, 180, 225, 225, 237, 237, 260, 260, 282, 282, 315, 315, 335, 335, 405, 405, 439, 439, 724, 724, 725, 725, 754, 754, 780, 780, 793, 793, 814, 814, 1005, 1005, 1010, 1010, 1192, 1192, 1259, 1259, 1559, 1559, 1568, 1568], "q = (1/2, 1/2, 0)": [50, 50, 82, 82, 87, 87, 125, 125, 138, 138, 148, 148, 168, 168, 216, 216, 233, 233, 267, 267, 293, 293, 322, 322, 333, 333, 401, 401, 441, 441, 723, 723, 724, 724, 754, 754, 780, 780, 791, 791, 815, 815, 1008, 1008, 1013, 1013, 1197, 1197, 1237, 1237, 1569, 1569, 1572, 1572], "q = (1/2, 0, 1/2)": [55, 55, 75, 75, 86, 86, 103, 103, 143, 143, 156, 156, 179, 179, 221, 221, 230, 230, 270, 270, 288, 288, 317, 317, 335, 335, 403, 403, 439, 439, 724, 724, 724, 724, 754, 754, 780, 780, 792, 792, 814, 814, 1005, 1005, 1013, 1013, 1204, 1204, 1224, 1224, 1572, 1572, 1576, 1576], "q = (1/2, 1/2, 1/2)": [56, 56, 71, 71, 115, 115, 126, 126, 133, 133, 143, 143, 165, 165, 226, 226, 231, 231, 261, 261, 297, 297, 313, 313, 334, 334, 400, 400, 441, 441, 722, 722, 726, 726, 755, 755, 779, 779, 792, 792, 814, 814, 1006, 1006, 1013, 1013, 1182, 1182, 1245, 1245, 1563, 1563, 1579, 1579]}, "dispersion_cm-1": {"(ζ, 0, 0)": {"ζ = 0": [0, 0, 0, 71, 107, 113, 121, 136, 138, 138, 153, 165, 176, 188, 222, 224, 233, 246, 253, 260, 277, 300, 302, 318, 328, 333, 400, 405, 428, 451, 721, 721, 725, 727, 752, 761, 777, 780, 785, 797, 813, 814, 1005, 1010, 1012, 1013, 1176, 1192, 1224, 1293, 1559, 1562, 1571, 1587], "ζ = 1/4*": [36, 38, 43, 77, 101, 105, 113, 132, 138, 143, 152, 165, 170, 186, 216, 228, 235, 246, 253, 259, 283, 292, 304, 316, 331, 340, 399, 403, 429, 453, 721, 722, 725, 727, 751, 760, 778, 780, 785, 798, 813, 814, 1007, 1009, 1011, 1015, 1177, 1187, 1221, 1281, 1558, 1571, 1572, 1590], "ζ = 1/2": [41, 54, 61, 77, 87, 94, 107, 135, 140, 147, 154, 158, 163, 184, 210, 233, 235, 243, 252, 258, 289, 300, 305, 322, 328, 339, 399, 403, 429, 453, 722, 723, 724, 726, 750, 760, 778, 781, 786, 798, 812, 814, 1007, 1009, 1010, 1017, 1174, 1187, 1222, 1264, 1559, 1571, 1579, 1593]}, "(0, ζ, 0)": {"ζ = 0": [0, 0, 0, 71, 106, 114, 121, 136, 138, 138, 153, 165, 176, 188, 222, 224, 232, 246, 253, 260, 279, 300, 302, 318, 331, 339, 400, 405, 429, 451, 721, 723, 725, 727, 752, 761, 778, 780, 785, 797, 813, 814, 1001, 1005, 1012, 1013, 1163, 1224, 1235, 1293, 1537, 1559, 1571, 1579], "ζ = 1/4*": [24, 41, 45, 65, 100, 108, 120, 126, 136, 139, 153, 170, 174, 187, 224, 225, 233, 242, 253, 267, 274, 294, 308, 318, 332, 337, 401, 407, 430, 448, 722, 723, 725, 727, 752, 758, 778, 780, 788, 796, 814, 814, 1002, 1005, 1011, 1012, 1171, 1213, 1243, 1281, 1545, 1562, 1568, 1576], "ζ = 1/2": [47, 47, 76, 76, 90, 90, 112, 112, 137, 137, 166, 166, 180, 180, 225, 225, 237, 237, 260, 260, 282, 282, 315, 315, 335, 335, 405, 405, 439, 439, 724, 724, 725, 725, 754, 754, 780, 780, 793, 793, 814, 814, 1005, 1005, 1010, 1010, 1192, 1192, 1259, 1259, 1559, 1559, 1568, 1568]}, "(0, 0, ζ)": {"ζ = 0": [0, 0, 0, 71, 107, 113, 121, 136, 138, 138, 153, 165, 176, 188, 222, 224, 236, 246, 255, 260, 277, 300, 302, 318, 328, 337, 400, 405, 428, 453, 721, 722, 725, 727, 752, 761, 777, 780, 785, 797, 813, 814, 1005, 1008, 1012, 1013, 1192, 1224, 1280, 1293, 1537, 1559, 1562, 1571], "ζ = 1/4*": [16, 30, 50, 62, 93, 112, 124, 129, 138, 140, 154, 167, 171, 178, 224, 229, 236, 240, 259, 266, 276, 296, 307, 319, 329, 335, 402, 406, 431, 448, 721, 722, 725, 726, 752, 758, 779, 781, 788, 795, 813, 815, 1006, 1008, 1011, 1012, 1197, 1220, 1282, 1291, 1540, 1556, 1564, 1570], "ζ = 1/2": [36, 36, 66, 66, 94, 94, 119, 119, 149, 149, 157, 157, 168, 168, 229, 229, 236, 236, 265, 265, 286, 286, 315, 315, 332, 332, 406, 406, 438, 438, 723, 723, 724, 724, 754, 754, 780, 780, 792, 792, 815, 815, 1008, 1008, 1010, 1010, 1209, 1209, 1286, 1286, 1548, 1548, 1567, 1567]}}, "density_of_states": {"bin_width_cm-1": 100, "percent_of_modes": [9, 17, 15, 8, 7, 0, 0, 19, 4, 0, 7, 3, 5, 0, 0, 7]}, "mean_frequency_cm-1": 574, "mean_frequency_by_element_cm-1": {"Pt": 148, "N": 916, "O": 530}, "debye_temperature_of_the_mean_frequency_K": 1100, "widest_gap_cm-1": 268, "branch_groups": [{"branches": 14, "range_cm-1": [0, 188], "kinetic_energy_percent": {"O": 60, "Pt": 31}}, {"branches": 12, "range_cm-1": [210, 341], "kinetic_energy_percent": {"O": 78, "Pt": 11, "N": 11}}, {"branches": 2, "range_cm-1": [399, 407], "kinetic_energy_percent": {"O": 90}}, {"branches": 2, "range_cm-1": [428, 453], "kinetic_energy_percent": {"O": 84}}, {"branches": 4, "range_cm-1": [721, 727], "kinetic_energy_percent": {"N": 77, "O": 23}}, {"branches": 2, "range_cm-1": [750, 761], "kinetic_energy_percent": {"O": 95}}, {"branches": 4, "range_cm-1": [777, 798], "kinetic_energy_percent": {"O": 96}}, {"branches": 2, "range_cm-1": [812, 816], "kinetic_energy_percent": {"O": 97}}, {"branches": 4, "range_cm-1": [1001, 1017], "kinetic_energy_percent": {"O": 91}}, {"branches": 4, "range_cm-1": [1163, 1293], "kinetic_energy_percent": {"N": 72, "O": 28}}, {"branches": 4, "range_cm-1": [1537, 1593], "kinetic_energy_percent": {"N": 65, "O": 35}}], "zero_point_energy_meV_per_atom": 106.7, "vibrational_free_energy_meV_per_atom": {"50 K": 106, "100 K": 105, "200 K": 96, "298 K": 81, "600 K": 7, "1000 K": -140}, "vibrational_entropy_J_per_K_mol_atoms": {"50 K": 1.8, "100 K": 5.3, "200 K": 11.8, "298 K": 17.1, "600 K": 29.5, "1000 K": 40.7}, "isochoric_heat_capacity_J_per_K_mol_atoms": {"50 K": 3.2, "100 K": 7.0, "200 K": 11.8, "298 K": 14.9, "600 K": 20.4, "1000 K": 22.9}, "isochoric_specific_heat_at_298_K_J_per_g_K": 0.422, "mean_on_site_force_constant_N_per_m": {"Pt": 444, "N": 891, "O": 408}, "rms_displacement_along_one_axis_at_298_K_Å": {"Pt": 0.093, "N": 0.103, "O": 0.122}, "rms_displacement_along_one_axis_at_0_K_Å": {"Pt": 0.032, "N": 0.052, "O": 0.063}, "rms_displacement_by_axis_at_298_K_Å": {"Pt": {"a": 0.109, "b": 0.09, "c": 0.078}, "N": {"a": 0.114, "b": 0.101, "c": 0.091}, "O": {"a": 0.127, "b": 0.128, "c": 0.111}}}, "structure": {"cell": {"a": 4.717, "b": 5.834, "c": 8.16, "beta": 107.43}, "sites": [["Pt", "2a", 0, 0, 0], ["N", "4e", 0.2938, 0.183, 0.3277], ["O", "4e", 0.038, 0.1906, 0.2107], ["O", "4e", 0.3242, 0.1911, 0.9606], ["O", "4e", 0.4989, 0.0682, 0.3169]], "relaxed_in": "r²SCAN+rVV10", "starting_structure": "a guess, made by putting other elements into another crystal's structure, and relaxing or resizing it with learned potentials"}, "ground_state": {"method": "r²SCAN+rVV10", "program": "dft", "energy_above_hull_meV_per_atom": 80, "magnetic_order": "none"}, "notes_on_the_results": {"notes": ["The zone's boundary is listed only where a wave doubles the cell. The softest mode there has 59% of its kinetic energy on Pt and 33% on O, and moves the atoms mostly along a. O moves furthest.", "The displacements are rough, since they rest on long waves that slide layers, chains or molecules past one another.", "The remaining notes are on the crystal's structure and ground state.", "Learned potentials relaxed some other structures of this formula and put them higher, and DFT didn't calculate them, so one may still be lower."]}, "run_times": {"this_property": ["r²SCAN+rVV10 single point, 132 runs: from 10 s (18 atoms, 128 k-points) to 60 s (36 atoms, 64 k-points) on 16 vCPUs (Intel Xeon), summing to 70 min.", "r²SCAN DFPT permittivity and Born charges with their ground state (18 atoms, 72 k-points, further k-points of its own for the field's response): 21 s on 16 vCPUs (Intel Xeon).", "phonopy, phonon spectrum and thermal properties from given force constants (18 atoms): 6 s on 4 vCPUs (AMD EPYC).", "phonopy, phonon density of states from given force constants (18 atoms): 4 s on 4 vCPUs (AMD EPYC).", "phonopy, phonon dispersion from given force constants (18 atoms): 2 s on 4 vCPUs (AMD EPYC).", "Together these used 19 vCPU-hours."]}}